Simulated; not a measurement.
{"property": "migration barrier, by several methods", "host": "Ge", "host_structure": "diamond-cubic", "defect": "interstitial Mn", "charge": 2, "unpaired_electrons": 5, "definition": "The highest point of the lowest path that was found on which the guest can travel without end in at least one direction, counted from the defect's lowest form (a form is a relaxed local minimum), at a fixed charge and spin. As for diffusion in equilibrium, the path needn't pass through that form, though a guest that starts there has to get out of it first. The guest may take a host atom's site while that atom stays beside it (within 3.3 Å for the lowest form, unless the path has a lower one, and about 4.7 Å on the way, or 0.3 Å more in the larger cell). It leaves out the energy to form the defect, and any trapping at others. That path is r²SCAN's, for travel in all three dimensions. A rough first look in r²SCAN tried the charges +2, +1 and 0, and set aside 0, for which it had no lowest form that held its carriers. This one was taken as the lowest of the rest over part of the gap. It needn't be the stable one at a given Fermi level.", "in_every_method": "The structures are r²SCAN's, in fixed supercells on the host's r²SCAN lattice, and the other methods' values are at those. A method shares the doubts of those that it builds on. There is no zero-point, thermal or spin–orbit term, and the two functionals have no added dispersion term. The number of unpaired electrons is held. A charged cell has a uniform background, and no correction, which would nearly cancel in a barrier.", "check_against_measurements": "The measured barriers were of guests and vacancies, mostly in silicon, all under 2.1 eV, and none of a halogen. RPA+ and CCSD(T) came no nearer than r²SCAN. The search can miss a lower form or path, which no later method would mend, and a measured barrier can include trapping or be along a harder direction.", "methods": [{"method": "r²SCAN", "program": "dft", "how": "Plane-wave PAW DFT, on the host's r²SCAN lattice, with the supercell fixed and all atoms free. Forms were relaxed from many starts and joined by climbing-image elastic bands, in r²SCAN at 420 eV, in 64 sites with 2×2×2 k-points. The search then went on from its low forms and hops in 216 sites with one mean-value k-point. In all it took 34 relaxations and 9 bands in r²SCAN. r²SCAN's barrier is from single points on the deciding structures, at 520 eV with 2×2×2 k-points. Those runs were made earlier, and aren't among the times below.", "known_error": "It missed 20 measured barriers in covalent semiconductors by 0.11 eV on average (at worst 0.75 too low).", "barrier_eV": 0.5}, {"method": "HSE06", "program": "dft", "how": "r²SCAN's value, plus the change from r²SCAN to HSE06 in self-consistent single points, in 64 sites at 520 eV with 2×2×2 k-points.", "known_error": "It missed 20 measured barriers in covalent semiconductors by 0.14 eV on average (at worst 0.76 too low).", "barrier_eV": 0.61}, {"method": "RPA+ on r²SCAN's orbitals", "program": "dft", "how": "r²SCAN's value, plus the change from r²SCAN to exact exchange with random-phase correlation and a local short-range correction, evaluated once on r²SCAN's orbitals. That is for the whole cell of 64 sites at 500 eV, without the cores' correlation, at the one k-point (½, ½, 0).", "known_error": "It missed 19 measured barriers in covalent semiconductors by 0.11 eV on average (at worst 0.78 too low). Another k-point moved its change by up to 0.24 eV in a test with a small gap, and by 0.03 or less in four others.", "barrier_eV": 0.56, "each_run_with_its_scf": ["26.1 minutes on 60 vCPUs, with 34 GiB", "56.4 minutes on 60 vCPUs, with 34 GiB"]}, {"method": "RPA+ on HSE06's orbitals", "program": "dft", "how": "HSE06's value, plus the change from HSE06 to exact exchange with random-phase correlation and a local short-range correction, evaluated once on HSE06's orbitals. That is for the whole cell of 64 sites at 500 eV, without the cores' correlation, at the one k-point (½, ½, 0).", "known_error": "It missed 20 measured barriers in covalent semiconductors by 0.11 eV on average (at worst 0.77 too low). Other k-points moved its change by up to 0.05 eV in five hops in Si and Ge.", "doubts": ["Some of these results are doubtful; see the notes after them."], "barrier_eV": 0.59, "each_run_with_its_scf": ["66.6 minutes on 60 vCPUs, with 49 GiB", "85.4 minutes on 60 vCPUs, with 49 GiB"], "notes_on_the_results": {"doubts": ["The program warned of gap_may_close, as given below."]}}, {"method": "CCSD(T) embedded in RPA+", "program": "dft", "how": "The value in RPA+ on HSE06's orbitals, plus the change when coupled cluster with singles, doubles and perturbative triples replaces it for a region around the defect, in the same cell and at the same k-point. It keeps about 8 to 11 virtual natural orbitals for each occupied one, with an MP2 correction for more. The rest of the crystal stays in RPA+.", "known_error": "It missed 20 measured barriers in covalent semiconductors by 0.11 eV on average (at worst 0.73 too low). A larger region or more virtual orbitals moved it by up to 0.03 eV in five simple closed-shell hops.", "why_null": "It wasn't run, since a region of whole shells, with all the nearest neighbours of the atoms that change, would have over about 33 occupied orbitals, the limit that was set for these machines' memory.", "barrier_eV": null}], "warnings_in_those_runs": {"gap_may_close": "In an SCF for embedding: The band gap may be spurious or overestimated because this calculation uses exact exchange with too few k-points."}, "structures": {"about": "r²SCAN's places in the smaller cell, in Å, of the atoms near the change, at the minimum and then at the saddle, where like atoms are paired by nearness. The saddle needn't lie beside the minimum, so the arrows needn't show a single hop, and an atom's periodic image may be nearer to the guest than the place that is shown.", "unit_cell_ang": [[5.675, 0.0, 0.0], [0.0, 5.675, 0.0], [0.0, 0.0, 5.675]], "supercell_ang": [[0.0, -11.35, 0.0], [-11.35, 0.0, 0.0], [0.0, 0.0, -11.35]], "atoms": ["Mn 0.00 0.00 0.00 → 0.71 -0.70 -0.71", "Ge 1.48 1.48 -1.48 → 1.46 1.57 -1.46", "Ge -1.48 -1.48 -1.48 → -1.56 -1.46 -1.46", "Ge 2.88 0.00 0.00 → 2.98 0.05 0.05", "Ge 0.00 0.00 -2.88 → -0.05 0.05 -2.98", "Ge 0.00 -2.88 0.00 → -0.05 -2.97 0.05", "Ge 1.48 -1.48 1.49 → 1.46 -1.46 1.56", "Ge -1.48 1.48 1.49 → -1.41 1.41 1.41", "Ge -2.88 0.00 0.01 → -2.87 0.01 0.01", "Ge 0.00 2.89 0.01 → -0.01 2.87 0.01", "Ge 0.00 0.00 2.89 → -0.01 0.01 2.87"]}, "run_times": ["r²SCAN single point, in the DFT code, 2 runs (65 atoms): 68 to 71 s each on 16 vCPUs (AMD EPYC).", "HSE06 single point, in the DFT code, 2 runs (65 atoms): 423 to 770 s each on 16 vCPUs (AMD EPYC).", "RPA+ single point on r²SCAN's orbitals, in the DFT code, 2 runs (65 atoms): 1,564 to 3,385 s each on 60 vCPUs (AMD EPYC, Intel Xeon).", "RPA+ single point on HSE06's orbitals, in the DFT code, 2 runs (65 atoms): 3,998 to 5,127 s each on 60 vCPUs (Intel Xeon)."]}